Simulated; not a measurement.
{"property": "how strain changes a point defect's energies", "host": "α-Al2O3", "formula": "Al2O3", "defect": "Ge on a site of Al paired with N on a site of O", "symbol": "Ge_Al–N_O", "method": "Plane-wave PAW DFT, in a supercell of 190 sites with one k-point away from Γ, Gaussian smearing of 0.01 eV and no symmetry, at 0 K and without vibrations, dispersion or spin–orbit coupling. Each charge starts from its own lowest site, structure and spin, which a search of many sites, rebonded shapes and random moves had found in r²SCAN and HSE06, without strain and with an older build. HSE06 relaxed the atoms to 0.005 eV/Å without strain, and to 0.01 at each strain of the series. DD-r²SCAN and r²SCAN each moved the atoms again, without strain. Each method has its own lattice and elastic constants, and its cutoff's middle is 510 eV in HSE06, 570 eV in DD-r²SCAN and 570 eV in r²SCAN. DD-r²SCAN is a dielectric-dependent global hybrid on r²SCAN, whose 32.2% of exact exchange is the inverse of r²SCAN's optical permittivity. G₀W₀ gives only the slope of the host's gap, on r²SCAN's orbitals and lattice and among 4×4×4 k-points. Each relaxed cell was searched for lower electronic states, with an open shell's net spin held. A strained one starts from the unstrained structure and magnetic order, so another form may come lower under strain. Dipoles come from the stress less the perfect supercell's, averaged over the defect's own symmetry. Charged formation energies have Kumagai and Oba's correction, with r²SCAN's static permittivity and its slope in the strain. Their dipoles take the band edge's own slope, in place of the program's estimated offset.", "known_error": "Against measurements, and as a share of their mean size, HSE06 missed the volumes of 12 dopants in Si, Ge, GaAs and diamond by 20% on average, the pressure shifts of 16 levels in Si, Ge, GaAs and InP by 19%, and the traceless dipoles of 6 defects in Si and diamond by 26%, with every clear sign right. Most of those levels' shifts are largely the band's own. No other host was checked, and so no oxide or nitride.", "definitions": "Strain and stress are positive in tension. The conventional cell's a lies along x and its b in the plane of x and y, and tensors are listed as xx, yy, zz, yz, xz and xy. The elastic dipole is minus the formation energy's slope in the strain, with the atoms' chemical potentials fixed. The relaxation volume is that energy's slope in the pressure, where 1 Å³ is 6.24 meV/GPa. It's the crystal's change of volume at a fixed number of sites. An atom's listed neighbours are only its nearest, and may leave out bonds that are over about a tenth longer. A charged defect's values depend on where its electrons go, and have the Fermi level tied to the valence band's top unless they name the conduction band. Where a strain splits either edge, dipoles and slopes take its mean, while the series takes the highest valence state and the lowest conduction one. Under biaxial strain the crystal is a film on the named plane with a free face, and under uniaxial stress a bar along the named direction with free sides, both by linear elasticity. Slopes are for the printed orientation under each equivalent plane or direction. The series takes at each sign the one that lowers the energy most, as if the defect could turn. Each charge is oriented and turned by itself, so the difference of two charges' printed slopes needn't be a level's. The values hold only for the printed form and its copies under the host's symmetry. Any form on an unlike site or along an unlike bond wasn't strained, though it can lie close in energy and have slopes of the other sign.", "notes": ["At the charge -2: In the search this pair lay above its separated parts at every Fermi level, so it isn't bound, and would last only while they can't move.", "By the search it can also take the charge +2 and +4, at which it wasn't strained.", "All the methods share a supercell and k-point that needn't have the host's symmetry. Where an unpaired electron has nearly equal orbitals to choose from, that can pick one or turn the dipole."], "host_crystal": {"space_group": "R-3c", "a_b_c_Å": {"HSE06": [4.753, 4.753, 12.98], "DD-r²SCAN": [4.719, 4.719, 12.89], "r²SCAN": [4.759, 4.759, 12.996]}, "volume_per_atom_Å3": {"HSE06": 8.46, "DD-r²SCAN": 8.29, "r²SCAN": 8.5}, "bulk_modulus_GPa": {"HSE06": 258, "DD-r²SCAN": 277, "r²SCAN": 255}, "elastic_constants_in_HSE06_GPa": {"C11": 500, "C12": 166, "C13": 121, "C14": 21, "C24": -21, "C33": 503, "C44": 150, "C56": 21, "C66": 167}, "band_gap_eV": {"HSE06": 8.17, "DD-r²SCAN": 10.51, "r²SCAN": 7.15}, "gap_under_pressure_meV_per_GPa": {"HSE06": 51.3, "DD-r²SCAN": 50.2, "r²SCAN": 49.6, "G₀W₀": 56.8}, "dipole_to_add_per_unit_charge_for_the_conduction_band_in_HSE06_eV": [17.6, 17.6, 5.3, 0.0, 0.0, 0.0]}, "states": [{"charge": 1, "net_spin_μB": 1, "structure_in_HSE06": {"point_group_within_0.04_Å": "1", "in_words": "One Ge has 5 O at 1.85 to 1.99 Å and 1 N at 1.85 Å, and lies on a site of Al, which in the perfect crystal has 6 neighbours at a mean 1.91 Å. One N has 1 Ge at 1.85 Å and 3 Al at 1.91 to 2.10 Å, and lies on a site of O, which in the perfect crystal has 4 neighbours at a mean 1.91 Å. The largest moments, in μB, are 0.70 on N.", "nearest_atoms_Å": ["Ge -0.82 0.03 -0.42", "N 0.82 -0.03 0.42", "O -1.56 1.51 0.42", "O -1.71 -1.36 0.42", "Al 1.60 1.45 1.34", "O -2.25 0.00 -1.71", "O -0.09 1.29 -1.73", "O -0.07 -1.25 -1.74", "Al 1.59 -1.42 -0.87", "Al 1.66 -1.38 1.80"]}, "Bader_charges_and_volumes_in_HSE06": "Ge +2.53 e and 6.0 Å³; N -1.51 e and 12.1 Å³; the perfect host's Al +2.59 e and 3.1 Å³; the perfect host's O -1.72 e and 12.0 Å³", "elastic_dipole_eV": {"HSE06": [3.3, 4.4, 10.3, 1.1, 2.0, -1.1], "DD-r²SCAN": [3.3, 4.5, 10.6, 1.3, 2.3, -1.2], "r²SCAN": [3.5, 4.6, 10.4, 1.1, 1.9, -1.1]}, "relaxation_volume_Å3": {"HSE06": 3.8, "DD-r²SCAN": 3.6, "r²SCAN": 3.9}, "relaxation_volume_with_the_Fermi_level_at_the_conduction_band_Å3": {"HSE06": 12.0, "DD-r²SCAN": 11.7, "r²SCAN": 11.9}, "slopes_of_the_formation_energy": {"meV_per_%_of_biaxial_strain": {"(0 0 1)": {"HSE06": -28, "DD-r²SCAN": -27, "r²SCAN": -32}}, "meV_per_%_of_strain_under_uniaxial_stress": {"[1 0 0]": {"HSE06": 0, "DD-r²SCAN": 1, "r²SCAN": -2}, "[0 1 0]": {"HSE06": -30, "DD-r²SCAN": -32, "r²SCAN": -31}, "[1 1 0]": {"HSE06": 1, "DD-r²SCAN": 3, "r²SCAN": -1}}}}, {"charge": 0, "net_spin_μB": 0, "structure_in_HSE06": {"point_group_within_0.1_Å": "1", "in_words": "One Ge has 1 N at 1.78 Å and 5 O at 1.87 to 2.03 Å, and lies on a site of Al, which in the perfect crystal has 6 neighbours at a mean 1.91 Å. One N has 1 Ge at 1.78 Å and 3 Al at 1.85 to 1.93 Å, and lies on a site of O, which in the perfect crystal has 4 neighbours at a mean 1.91 Å.", "nearest_atoms_Å": ["Ge -0.80 0.06 -0.38", "N 0.80 -0.06 0.38", "Al 1.51 1.43 1.22", "O -1.62 1.55 0.38", "O -1.80 -1.33 0.39", "Al 1.53 -1.30 -0.91", "Al 1.50 -1.28 1.71", "O -0.14 -1.21 -1.80", "O -0.16 1.34 -1.79", "O -2.31 0.06 -1.75"]}, "Bader_charges_and_volumes_in_HSE06": "Ge +2.47 e and 6.3 Å³; N -2.12 e and 12.7 Å³", "elastic_dipole_eV": {"HSE06": [6.0, 5.6, 4.5, 0.2, -0.2, 0.8], "DD-r²SCAN": [6.0, 5.7, 4.6, 0.3, -0.2, 0.9], "r²SCAN": [6.1, 5.8, 4.6, 0.2, -0.2, 0.8]}, "relaxation_volume_Å3": {"HSE06": 3.3, "DD-r²SCAN": 3.1, "r²SCAN": 3.4}, "slopes_of_the_formation_energy": {"meV_per_%_of_biaxial_strain": {"(0 0 1)": {"HSE06": -94, "DD-r²SCAN": -95, "r²SCAN": -97}}, "meV_per_%_of_strain_under_uniaxial_stress": {"[1 0 0]": {"HSE06": -35, "DD-r²SCAN": -35, "r²SCAN": -35}, "[0 1 0]": {"HSE06": -22, "DD-r²SCAN": -23, "r²SCAN": -24}, "[1 1 0]": {"HSE06": -42, "DD-r²SCAN": -42, "r²SCAN": -43}}}}, {"charge": -2, "net_spin_μB": 0, "structure_in_HSE06": {"point_group_within_0.1_Å": "1", "in_words": "One N has 3 Al at 1.83 to 1.91 Å and 1 Ge at 1.95 Å, and lies on a site of O, which in the perfect crystal has 4 neighbours at a mean 1.91 Å. One Ge has 1 N at 1.95 Å, 2 O at 2.04 to 2.05 Å and 2 O at 2.32 to 2.33 Å, and lies 0.23 Å from a site of Al, which in the perfect crystal has 6 neighbours at a mean 1.91 Å. The host's other largest moves are O by 0.44 Å, O by 0.35 Å and O by 0.35 Å.", "nearest_atoms_Å": ["N 0.34 -0.55 -0.73", "Ge -0.33 0.55 0.73", "Al -0.41 -2.01 -1.55", "Al 1.99 -0.68 0.05", "Al -0.42 0.69 -1.98", "O 1.58 0.55 1.45", "O -1.51 -0.98 1.44", "O -2.01 0.67 -0.87", "O 0.32 2.10 -0.89", "O -1.35 2.57 1.45"]}, "Bader_charges_and_volumes_in_HSE06": "N -2.24 e and 13.6 Å³; Ge +1.34 e and 11.4 Å³", "elastic_dipole_eV": {"HSE06": [36.1, 36.4, 8.3, -0.9, 0.6, -1.4], "DD-r²SCAN": [38.0, 38.7, 8.7, -1.0, 0.6, -1.9], "r²SCAN": [35.8, 36.2, 7.9, -0.9, 0.6, -1.5]}, "relaxation_volume_Å3": {"HSE06": 16.4, "DD-r²SCAN": 16.1, "r²SCAN": 16.3}, "relaxation_volume_with_the_Fermi_level_at_the_conduction_band_Å3": {"HSE06": -0.1, "DD-r²SCAN": 0.0, "r²SCAN": 0.4}, "slopes_of_the_formation_energy": {"meV_per_%_of_biaxial_strain": {"(0 0 1)": {"HSE06": -685, "DD-r²SCAN": -724, "r²SCAN": -683}}, "meV_per_%_of_strain_under_uniaxial_stress": {"[1 0 0]": {"HSE06": -240, "DD-r²SCAN": -253, "r²SCAN": -240}, "[0 1 0]": {"HSE06": -257, "DD-r²SCAN": -279, "r²SCAN": -259}, "[1 1 0]": {"HSE06": -224, "DD-r²SCAN": -235, "r²SCAN": -224}}}}], "levels": [{"transition": "(+1/0)", "above_the_valence_band_eV": {"HSE06": 1.97, "DD-r²SCAN": 3.14, "r²SCAN": 1.26}, "growth_of_its_distance_from_the_valence_band_meV_per_GPa": {"HSE06": -3, "DD-r²SCAN": -3, "r²SCAN": -3}, "growth_of_its_distance_from_the_conduction_band_meV_per_GPa": {"HSE06": 54, "DD-r²SCAN": 53, "r²SCAN": 53}}, {"transition": "(0/-2)", "notes": ["These charges' lowest forms are different centres, on unlike sites, along unlike axes or with their parts exchanged. So this level and its shifts hold only if the defect can move from one to the other."], "above_the_valence_band_eV": {"HSE06": 6.46, "DD-r²SCAN": 7.85, "r²SCAN": 5.63}, "growth_of_its_distance_from_the_valence_band_meV_per_GPa": {"HSE06": 41, "DD-r²SCAN": 40, "r²SCAN": 40}, "growth_of_its_distance_from_the_conduction_band_meV_per_GPa": {"HSE06": 11, "DD-r²SCAN": 10, "r²SCAN": 9}}], "agreement_of_the_methods": "Each of the defect's volumes and slopes has 3 methods. Of the 17 that aren't close to zero, they agree on every sign, and their range is a median 5% of the largest size. They agree on the order of the charges' volumes.", "series_in_HSE06": {"hydrostatic_pressure": {"volume_change_%": [-1.5, 0.0, 1.5], "pressure_GPa": [3.99, 0.0, -3.74], "band_gap_eV": [8.369, 8.17, 7.973], "charge_+1": {"change_in_formation_energy_meV": [94, 0, -91], "the_same_at_the_conduction_band_meV": [293, 0, -288], "mean_distance_from_Ge_to_its_5_nearest_O_Å": [1.907, 1.914, 1.922], "mean_distance_from_N_to_its_1_nearest_Ge_Å": [1.843, 1.851, 1.858]}, "charge_0": {"change_in_formation_energy_meV": [82, 0, -78], "mean_distance_from_Ge_to_its_1_nearest_N_Å": [1.777, 1.784, 1.791], "mean_distance_from_N_to_its_1_nearest_Ge_Å": [1.777, 1.784, 1.791]}, "charge_-2": {"change_in_formation_energy_meV": [396, 0, -392], "mean_distance_from_N_to_its_3_nearest_Al_Å": [1.851, 1.859, 1.868], "mean_distance_from_Ge_to_its_1_nearest_N_Å": [1.949, 1.952, 1.955]}, "(+1/0)_above_the_valence_band_eV": [1.953, 1.966, 1.979], "(0/-2)_between_different_centres_above_the_valence_band_eV": [6.618, 6.461, 6.304]}, "biaxial_strain_on_(0 0 1)": {"strain_%": [-2.0, -1.0, 0.0, 1.0, 2.0], "stress_GPa": [-13.01, -6.29, 0.0, 5.88, 11.37], "volume_change_per_unit_strain": 1.52, "band_gap_eV": [8.594, 8.408, 8.17, 7.843, 7.519], "rise_of_the_valence_top_beyond_its_mean_slope_meV": [222, 88, 0, -2, -6], "charge_+1": {"change_in_formation_energy_meV": [277, 115, 0, -30, -62], "the_same_at_the_conduction_band_meV": [701, 353, 0, -357, -713], "mean_distance_from_Ge_to_its_5_nearest_O_Å": [1.897, 1.906, 1.914, 1.923, 1.932], "mean_distance_from_N_to_its_1_nearest_Ge_Å": [1.835, 1.843, 1.851, 1.859, 1.867]}, "charge_0": {"change_in_formation_energy_meV": [200, 97, 0, -92, -178], "mean_distance_from_Ge_to_its_1_nearest_N_Å": [1.768, 1.776, 1.784, 1.793, 1.802], "mean_distance_from_N_to_its_1_nearest_Ge_Å": [1.768, 1.776, 1.784, 1.793, 1.802]}, "charge_-2": {"change_in_formation_energy_meV": [934, 512, 0, -679, -1344], "mean_distance_from_N_to_its_3_nearest_Al_Å": [1.842, 1.85, 1.859, 1.869, 1.879], "mean_distance_from_Ge_to_its_1_nearest_N_Å": [1.938, 1.946, 1.952, 1.957, 1.962]}, "(+1/0)_above_the_valence_band_eV": [1.888, 1.947, 1.966, 1.904, 1.85], "(0/-2)_between_different_centres_above_the_valence_band_eV": [6.828, 6.669, 6.461, 6.168, 5.879]}, "uniaxial_stress_along_[1 0 0]_unless_another_is_named": {"strain_%": [-1.0, 0.0, 1.0], "stress_GPa": [-4.3, 0.0, 4.23], "volume_change_per_unit_strain": 0.53, "band_gap_eV": [8.242, 8.17, 8.053], "rise_of_the_valence_top_beyond_its_mean_slope_meV": [40, 0, 0], "charge_+1": {"direction": ["[1 1 0]", null, "[0 1 0]"], "change_in_formation_energy_meV": [38, 0, -30], "the_same_at_the_conduction_band_meV": [110, 0, -147], "mean_distance_from_Ge_to_its_5_nearest_O_Å": [1.911, 1.914, 1.918], "mean_distance_from_N_to_its_1_nearest_Ge_Å": [1.849, 1.851, 1.851]}, "charge_0": {"direction": ["[0 1 0]", null, "[1 1 0]"], "change_in_formation_energy_meV": [24, 0, -42], "mean_distance_from_Ge_to_its_1_nearest_N_Å": [1.783, 1.784, 1.786], "mean_distance_from_N_to_its_1_nearest_Ge_Å": [1.783, 1.784, 1.786]}, "charge_-2": {"direction": ["[1 1 0]", null, "[0 1 0]"], "change_in_formation_energy_meV": [138, 0, -258], "mean_distance_from_N_to_its_3_nearest_Al_Å": [1.858, 1.859, 1.863], "mean_distance_from_Ge_to_its_1_nearest_N_Å": [1.947, 1.952, 1.955]}, "(+1/0)_above_the_valence_band_eV": [1.951, 1.966, 1.954], "(0/-2)_between_different_centres_above_the_valence_band_eV": [6.519, 6.461, 6.353]}}, "run_times": ["HSE06 relaxation and search for lower states of the perfect supercell, in the DFT code (190 atoms): 35 s on one H200.", "HSE06 relaxation and search for lower states, in the DFT code, 3 runs (190 atoms): 25 to 30 s each on one H100.", "HSE06 relaxations and searches for lower states under strain of the perfect supercell, in the DFT code (190 atoms): 43 s on one H100.", "HSE06 relaxations and searches for lower states under strain of the perfect supercell, in the DFT code, 3 runs (190 atoms): 38 to 74 s each on one H200.", "HSE06 relaxations and searches for lower states under strain, in the DFT code, 3 runs (190 atoms): 161 to 205 s each on one H100.", "DD-r²SCAN relaxation and search for lower states of the perfect supercell, in the DFT code (190 atoms): 36 s on one H200.", "DD-r²SCAN relaxation and search for lower states, in the DFT code, 3 runs (190 atoms): 36 to 45 s each on one H100.", "r²SCAN relaxation and search for lower states of the perfect supercell, in the DFT code (190 atoms): 118 s on 8 vCPUs (AMD EPYC).", "r²SCAN relaxation and search for lower states, in the DFT code, 3 runs (190 atoms): 128 to 210 s each on 8 vCPUs (AMD EPYC 9755)."]}